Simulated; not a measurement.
{"formula": "Ba2VO4Cl", "space_group": "Pbcm", "property": "Bader charges", "method": {"name": "r²SCAN, with Bader's analysis of the density", "program": "our DFT code", "known_error": "In our tests on over 100 crystals, our DFT code's and VASP's mean charges of an element differed by 0.01 e in the median, and by about 0.3 e at most, in perchlorates, where our DFT code's match a calculation with all the electrons."}, "notes": ["A Bader charge is not an oxidation state: in a salt it's usually smaller, and in an alloy it also counts how the atoms share the space.", "Our own script averages the atoms' charges, and gives any maximum of the density on a bond between two like atoms of a non-metal or metalloid to those atoms.", "The remaining notes are on the crystal's structure and ground state.", "In our tests on thirteen oxides of pentavalent V, the gap in r²SCAN was from 13% narrower than the measured one to 30% wider, and more often wider."], "structure": {"cell": {"a": 6.871, "b": 7.909, "c": 12.056}, "sites": [["Ba", "4c", 0.126, 0.25, 0], ["Ba", "4d", 0.3694, 0.5375, 0.25], ["V", "4c", 0.6284, 0.25, 0], ["O", "8e", 0.2233, 0.5826, 0.0296], ["O", "8e", 0.48, 0.2218, 0.6132], ["Cl", "4d", -0.0139, 0.3191, 0.25]], "relaxed_in": "r²SCAN", "starting_structure": "a guess, made by putting other elements into another crystal's structure, and relaxing or resizing it with learned potentials"}, "values": {"mean_charges_e": {"Ba": 1.64, "V": 2.22, "O": -1.17, "Cl": -0.82}, "mean_basin_volumes_Å3": {"Ba": 25.1, "V": 7.5, "O": 17.2, "Cl": 35.3}}, "ground_state": {"method": "r²SCAN", "program": "our DFT code", "energy_above_hull_meV_per_atom": 0, "magnetic_order": "none"}, "run_times": {"this_property": ["Our DFT code, r²SCAN single point with Bader charges (32 atoms, 72 k-points): 28 s on 16 vCPUs (Intel Xeon)."]}}